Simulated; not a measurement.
{"film": "amorphous In–Ga oxide (In:Ga = 1:2)", "defect": "an added O₂ molecule", "series": "O₂ molecules in amorphous In–Ga oxide (In:Ga = 1:2), from site to site", "method": "Plane-wave PAW DFT in our DFT code, at the one k-point (¼, ¼, ¼) and at the film's own fixed lattice. r²SCAN found the structures, with the middle of a smooth cutoff at 330 eV in the searches and then at 540 eV. HSE06, DD-PBE0 and HISS are single points at those structures, at 510 eV. DD-PBE0 has 1/ε∞ = 0.284 of exact exchange, by the film's calculated ε∞, and HISS is a double range-separated hybrid. An even number of electrons was relaxed without spin, and then tested for a lower magnetic state in r²SCAN, but not in the hybrids. \"HSE06, relaxed\" is no single point, but has each structure converged again in HSE06. At each charge DFT relaxed starting structures about the site. Where a first round of those gave a form of the wanted sort, with an even number of electrons, a learned potential proposed more. The lowest form of that sort was taken, which needn't be the lowest in the cell. Where hops were searched, it then settled, step by step, into any lower minimum that it reaches with its charge kept, either over less than 0.2 eV or, if that minimum is no hop away, by a way no higher than its lowest hop. The film wasn't annealed about it. The two added O stay bonded: as a molecule at 0, a superoxide at −1 and a peroxide at −2. Unlike other even forms, the molecule was relaxed with spin, as a triplet, and has to keep at least 1.4 of its spin of 2 on its own atoms. Two separate added O may lie lower, and so may the charge −4, as two oxide ions. The first starts lay within about 3.5 Å of the chosen O, and were followed wherever they relaxed to. No dispersion correction was added, which would lower a molecule's energy in the film. Its turning and rattling are treated as harmonic vibrations, which is crude in a wide void. A hop moves the defect by over 1.5 Å, or changes which anions are bonded to each other. It keeps its charge all the way, and in r²SCAN has a barrier back of at least 0.15 eV. Ways on which the charge leaves for a band weren't aimed at, and don't count. A hop may only cross the void that it's in, and leaving that can take several times as much, so the lowest doesn't show how mobile it is. It starts beside its cell's widest void, so the barriers to leaving that are probably higher than those between narrower places. Only the triplet's moves to other voids were aimed at, and at most sites only to those in which the molecule has at least 1.6 of its spin. That shuts out narrow voids, and any where it shares its spin with the film's O. A way counts if it keeps 1.4 at every minimum, though it may have less at a saddle. Splitting, or bonding to the film's O as a singlet, may be easier. A hop's barrier is r²SCAN's highest saddle over the start, with no zero-point energy or correction for images. Where it has several, those within 0.1 eV of that one were tested too, and some lower ones, as where its prefactor is large. Its rate adds the waiting time over any of them that lengthens the wait by a quarter or more in some method. An untested one may still be the slowest. A rate is along that one way, and counts no time in any minimum but the start. A hop's end may fall further. A single hop may be undone, so these aren't the activation energies of diffusion. Climbing-image nudged elastic bands (NEBs) ran towards the likeliest neighbouring minima. A saddle was sought at each hump, and any that converged was relaxed down both sides, until saddles, or NEBs with no hump, joined the two ends, or a few rounds had run. The lowest hops found are given, with each sort of end in turn. Rates are from harmonic transition-state theory with quantum modes and no thermal expansion, times Skodje and Truhlar's tunnelling factor for a parabolic barrier. A prefactor is one saddle's rate divided by exp(−barrier/kT), so it includes the zero-point energy, which the barrier leaves out. Every method's rate has r²SCAN's prefactor, in which any other mode within 15 cm⁻¹ of zero counts as 15. The modes are the whole cell's, at the lower cutoff. Structures and charges are r²SCAN's. A way that was still unjoined after a few rounds of NEBs was dropped, unless those put it under every joined hop, in which case more were run. In, Ga and Zn count as bonded to O, F or N within 2.65, 2.35 and 2.5 Å, and to Cl within 0.35 more. Two anions are bonded within 2.1 Å, or 2.3 with Cl. A metal's count of O leaves out an added O₂. Its bond to O is broken or made if it passes that length by 0.15 Å on both sides.", "film's_making": "The film is modelled by 8 cubic, periodic and stoichiometric cells of 180 atoms, with no surface and no hydrogen of their own. A learned potential cooled each from a melt, at 10 K/ps from 1,900 to 700 K, at no pressure. r²SCAN relaxed the cells to zero pressure, though a cube keeps a shear stress of about 1 GPa, and aged them: it put a vacancy (neutral, and +2) or a proton at each O, or a hydride beside each metal atom, relaxed, undid that and relaxed again, and kept any form that was over 0.04 eV lower with no O–O or metal–metal bond. A wider search can still find lower ones. A sputtered or ALD film isn't made so, and its structure may differ.", "known_errors": "At 14 sites of seven such defects in two compositions, r²SCAN's search was repeated with about twice the starts and paths. Two, of F and Cl in an O's place, found lower starts and hadn't ended. Of the others' 14 lowest barriers, eight stayed within 0.05 eV, and six fell, by 3 to 23%, so a lower hop is often missed. Converged again in cells four times as large, in r²SCAN at the lower cutoff, 13 barriers moved by 0.06 eV (root mean square; 4% of their mean), and one of them by about 20%. Another, which moves 26 atoms, didn't converge there. At the same structures, 94 r²SCAN barriers, none of them O₂'s, differed in VASP by 0.05 eV (root mean square; 4% of their mean), and the oxide ion's by 9%. Against the RPA at the same structures, 131 barriers of F, Cl, N₂ and the oxide ion differed by 8% in r²SCAN, 4% in HSE06, 5% in DD-PBE0 and 14% in HISS (root mean squares, over their mean of 1.3 eV). These defects' prefactors weren't tested, and nor was the harmonic approximation.", "lab_check": "We know of no measured barrier or rate that is surely this defect's, so these values are unchecked.", "cell": {"atoms": "In24 Ga48 O108", "side_Å": 13.1, "film's_density_g/cm³": 5.82}, "site": "cell 4, site 116, an O that was chosen beside its cell's widest void", "charges": [{"charge": "0", "start": {"it_is": "a triplet O₂ molecule", "bonds": ["O–O at 1.205 Å"], "its_anions": [{"atom": "O", "its_metals_(and_how_many_O_each_has)": "none", "Bader_charge_e": -0.03, "spin": 0.94}, {"atom": "O", "its_metals_(and_how_many_O_each_has)": "none", "Bader_charge_e": -0.07, "spin": 0.91}]}, "other_charges'_lowest_forms,_with_electrons_at_the_conduction_edge": {"−1": {"away_Å": 0.3, "over_this_start,_with_that_move_but_no_barrier_eV": {"r²SCAN": -0.31, "HSE06": -0.51, "DD-PBE0": -0.94, "HISS": -0.97, "HSE06, relaxed": -0.54}}, "−2": {"away_Å": 5.0, "over_this_start,_with_that_move_but_no_barrier_eV": {"r²SCAN": -0.62, "HSE06": -0.87, "DD-PBE0": -1.71, "HISS": -1.62, "HSE06, relaxed": -0.94}}}, "search": "12 relaxations at neighbouring places, 8 NEBs and 6 saddles, some of which may be the same", "hops": [{"hop": "O₂ moves to another place", "its_move_Å": 3.66, "saddles_on_the_way": 1, "film's_change": {"furthest_move": "O by 3.97 Å", "move_over_0.5_Å": "6 O and 1 Ga", "bonds_broken": "1 In–O and 1 Ga–O", "bonds_made": "1 In–O"}, "saddle": {"its_unstable_mode_moves_most": "O", "bonds": ["O–O at 1.235 Å"], "its_anions": [{"atom": "O", "its_metals_(and_how_many_O_each_has)": "In at 2.61 Å (6 O)", "Bader_charge_e": -0.2, "spin": 0.77}, {"atom": "O", "its_metals_(and_how_many_O_each_has)": "none", "Bader_charge_e": -0.05, "spin": 0.88}], "atoms_within_3.5_Å_of_the_moving_O_xyz": "O 0.00 0.00 0.00; O -0.07 -0.86 0.88; O 1.18 -1.28 -1.45; O -1.55 1.24 1.39; O 0.17 1.40 -2.20; Ga 0.03 1.22 2.41; O 1.06 2.25 1.17; In 2.54 0.85 0.64; Ga -0.28 -2.43 -1.37; O 1.50 0.04 2.37; O -1.64 -2.31 -0.10; Ga 0.57 -0.21 -2.91; In -2.51 -0.65 1.79; Ga -2.15 2.45 0.20; O -0.74 -1.49 -3.06", "imaginary_wavenumber_cm⁻¹": 43}, "end": {"it_is": "a triplet O₂ molecule", "bonds": ["O–O at 1.235 Å"], "its_anions": [{"atom": "O", "its_metals_(and_how_many_O_each_has)": "none", "Bader_charge_e": -0.2, "spin": 0.77}, {"atom": "O", "its_metals_(and_how_many_O_each_has)": "In at 2.53 Å (5 O)", "Bader_charge_e": -0.08, "spin": 0.86}]}, "end_over_the_start_eV": {"r²SCAN": 1.84, "HSE06": 2.01, "DD-PBE0": 2.05, "HISS": 2.14, "HSE06, relaxed": 1.98}, "barrier_eV": {"r²SCAN": 2.0, "HSE06": 2.12, "DD-PBE0": 2.14, "HISS": 2.21, "HSE06, relaxed": 2.11}, "barrier's_range_across_methods": {"eV": 0.21, "percent_of_their_mean": 10}, "zero-point_change_eV": 0.02, "rates": {"100 °C": {"prefactor_THz": 0.4, "log10_of_the_rate_per_second": {"r²SCAN": -15.4, "HSE06": -17.0, "DD-PBE0": -17.2, "HISS": -18.2, "HSE06, relaxed": -16.9}, "range_in_decades": 2.8}, "250 °C": {"prefactor_THz": 0.43, "log10_of_the_rate_per_second": {"r²SCAN": -7.6, "HSE06": -8.8, "DD-PBE0": -8.9, "HISS": -9.6, "HSE06, relaxed": -8.7}, "range_in_decades": 2.0}, "400 °C": {"prefactor_THz": 0.44, "log10_of_the_rate_per_second": {"r²SCAN": -3.3, "HSE06": -4.2, "DD-PBE0": -4.3, "HISS": -4.9, "HSE06, relaxed": -4.2}, "range_in_decades": 1.6}}}], "barriers_of_the_other_hops_that_were_found,_in_r²SCAN_at_the_lower_cutoff_eV": [2.94], "notes": ["r²SCAN's search found a way at about 1.59 eV on which its charge or spin doesn't stay in place, and which isn't counted.", "In r²SCAN, HSE06, DD-PBE0, HISS and relaxed HSE06, another charge's lowest form lies under the top of every hop that was found, so it may sooner change its charge in a film that has free electrons. Doing so in place may take more."]}], "note_on_the_runs": "A run of rough relaxations has up to four, with the time of all and the steps of the longest.", "run_times": ["rough r²SCAN relaxations of a search, in our DFT code, 3 runs (182 atoms): 1,328 to 1,555 s each on 8 vCPUs (AMD EPYC 9755, Intel Xeon).", "rough r²SCAN bands, with their saddles and descents, in our DFT code, 8 runs (182 atoms): 660 to 5,943 s each on 8 vCPUs (AMD EPYC, AMD EPYC 9755).", "r²SCAN saddle search and single point, in our DFT code (182 atoms): 714 s on 16 vCPUs (Intel Xeon).", "single points in HSE06, DD-PBE0, HISS, with the search for lower states, in our DFT code, 2 runs (182 atoms): 142 to 168 s each on one H100.", "HSE06 saddle search and single point, in our DFT code (182 atoms): 85 s on one H100.", "r²SCAN relaxation and single point, in our DFT code (182 atoms): 902 s on 16 vCPUs (Intel Xeon).", "HSE06 relaxation and single point, in our DFT code (182 atoms): 63 s on one H100.", "the whole cell's rough r²SCAN force constants, by finite differences, in our DFT code, 2 runs (182 atoms): 396 to 416 s each on one H100."]}